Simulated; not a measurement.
{"material": "amorphous Si₃₆Ta₃₅La₂₉ oxynitride with 23% N", "family": "silicate, aluminate and oxynitride glasses", "design": {"Al": 0, "Mg": 0, "Sr": 0, "La": 29, "Y": 0, "Sc": 0, "Ta": 35, "Ti": 0, "nitrogen": 23}, "nominal_atomic_percent": {"Si": 12.76, "Ta": 12.41, "La": 10.28, "O": 49.7, "N": 14.85}, "method": "One small cell of this glass, which a learned potential quenched from the melt. r²SCAN in the DFT code relaxed the atoms without spin, in a cell whose volume the potential had set, and HSE06 was run on the result. A gap lies between a cell's highest filled and lowest empty levels at Γ, so tail and defect states count. The formation energy is from the elements' crystals and O₂ and N₂ molecules, with no correction. The quench is many orders of magnitude faster than any real melt's, and the glass has no hydrogen or pores, so a deposited film may be denser or lighter. This composition may crystallise, unmix or lose nitrogen when it is really melted.", "check_against_measurements": "None of these values has been checked against measurements.", "atoms_in_the_cell": {"La": 8, "N": 12, "O": 41, "Si": 11, "Ta": 10}, "shows_crystalline_order": false, "formation_energy_ev_per_atom": -2.701, "r2scan_gap_ev": 2.828, "hse06_gap_ev": 3.649, "relaxation": {"converged": true, "steps": 13, "energy_change_ev": -0.367, "largest_force_left_ev_per_angstrom": 0.035}, "structure_from_the_learned_potential": {"cubic_cell_side_angstrom": 10.544, "positions_angstrom": {"La": [[9.375, 2.746, 1.296], [1.161, 0.291, 6.107], [4.461, 8.911, 10.117], [5.457, 6.072, 6.842], [10.354, 9.754, 2.764], [2.111, 1.645, 10.139], [8.569, 6.555, 0.972], [10.507, 6.93, 6.722]], "N": [[5.714, 8.841, 7.383], [2.397, 2.404, 7.056], [4.653, 0.885, 6.048], [8.485, 2.644, 6.614], [8.249, 7.817, 6.76], [4.192, 8.264, 4.844], [4.961, 3.697, 3.056], [3.049, 5.925, 6.0], [4.685, 0.832, 3.294], [6.141, 6.346, 1.929], [6.732, 9.371, 4.288], [7.085, 1.672, 4.298]], "O": [[5.877, 9.194, 1.839], [9.865, 1.026, 4.854], [9.435, 4.394, 8.987], [4.491, 4.46, 0.171], [7.57, 4.194, 0.937], [4.516, 6.574, 9.076], [9.035, 9.938, 8.737], [1.214, 7.124, 1.43], [0.084, 6.422, 9.659], [6.508, 10.295, 9.516], [3.948, 4.19, 8.148], [9.955, 5.042, 2.426], [0.643, 4.565, 5.001], [6.515, 6.781, 4.543], [0.944, 0.075, 8.615], [0.652, 3.485, 10.355], [8.23, 1.973, 9.796], [9.175, 6.056, 4.838], [8.463, 0.503, 2.229], [2.188, 5.304, 9.779], [1.813, 8.41, 6.247], [1.924, 0.174, 3.578], [2.332, 8.209, 9.734], [3.939, 0.947, 8.934], [3.065, 0.009, 1.131], [6.975, 4.865, 7.938], [6.119, 2.337, 8.759], [10.445, 8.762, 0.036], [3.748, 7.448, 2.157], [2.586, 5.042, 2.498], [1.832, 7.201, 3.923], [9.918, 8.781, 4.929], [8.691, 7.988, 2.772], [9.047, 3.368, 4.006], [0.917, 4.827, 7.654], [5.235, 3.435, 6.133], [6.255, 1.432, 0.954], [2.927, 3.25, 4.552], [10.513, 0.694, 0.387], [2.696, 2.349, 2.141], [7.411, 7.59, 9.681]], "Si": [[2.368, 6.657, 2.486], [10.335, 10.182, 9.678], [8.64, 2.103, 5.027], [3.119, 0.727, 2.594], [0.576, 4.777, 9.309], [1.057, 7.56, 10.395], [9.863, 4.803, 4.025], [2.749, 7.46, 5.294], [3.755, 5.196, 9.426], [6.715, 1.302, 9.925], [3.24, 3.653, 3.014]], "Ta": [[2.134, 4.212, 6.184], [7.51, 8.785, 8.304], [8.008, 3.362, 8.236], [8.183, 7.931, 4.728], [5.82, 4.557, 1.511], [5.485, 7.768, 3.115], [5.32, 9.611, 5.696], [5.309, 2.285, 4.584], [6.622, 0.304, 2.688], [4.286, 2.194, 7.533]]}}, "structure_relaxed_by_dft": {"cubic_cell_side_angstrom": 10.544, "positions_angstrom": {"La": [[9.422, 2.786, 1.152], [1.212, 0.366, 6.099], [4.463, 8.923, 10.008], [5.471, 6.02, 6.821], [10.329, 9.785, 2.77], [2.17, 1.618, 10.134], [8.519, 6.527, 0.954], [10.524, 6.933, 6.732]], "N": [[5.729, 8.812, 7.309], [2.392, 2.429, 7.091], [4.631, 0.886, 6.052], [8.552, 2.587, 6.681], [8.311, 7.827, 6.756], [4.175, 8.25, 4.8], [4.915, 3.708, 3.108], [2.98, 5.931, 6.035], [4.696, 0.838, 3.284], [6.189, 6.346, 1.926], [6.706, 9.343, 4.252], [7.1, 1.672, 4.318]], "O": [[5.892, 9.165, 1.814], [9.904, 1.091, 4.8], [9.43, 4.311, 9.231], [4.484, 4.5, 0.204], [7.503, 4.162, 0.996], [4.549, 6.6, 9.081], [9.074, 9.899, 8.733], [1.256, 7.138, 1.425], [0.072, 6.425, 9.69], [6.547, 10.286, 9.4], [3.973, 4.186, 8.209], [9.947, 5.066, 2.433], [0.566, 4.632, 5.052], [6.498, 6.795, 4.542], [0.978, 0.078, 8.617], [0.803, 3.502, 10.404], [8.223, 1.913, 9.824], [9.151, 6.117, 4.801], [8.422, 0.542, 2.251], [2.208, 5.407, 9.773], [1.802, 8.432, 6.231], [1.958, 0.166, 3.6], [2.334, 8.208, 9.687], [3.987, 0.899, 8.902], [3.085, 10.518, 1.135], [7.065, 4.865, 7.87], [6.142, 2.358, 8.738], [10.492, 8.767, 0.029], [3.762, 7.36, 2.234], [2.516, 5.011, 2.5], [1.791, 7.182, 3.937], [9.884, 8.883, 4.903], [8.684, 7.975, 2.757], [8.985, 3.433, 4.052], [0.861, 4.797, 7.703], [5.221, 3.425, 6.119], [6.187, 1.314, 0.895], [2.789, 3.273, 4.566], [10.523, 0.702, 0.374], [2.698, 2.325, 2.145], [7.395, 7.588, 9.607]], "Si": [[2.344, 6.627, 2.512], [10.364, 10.182, 9.666], [8.67, 2.135, 5.05], [3.123, 0.704, 2.588], [0.6, 4.786, 9.365], [1.09, 7.556, 10.395], [9.818, 4.837, 4.024], [2.729, 7.465, 5.291], [3.773, 5.233, 9.441], [6.708, 1.272, 9.879], [3.19, 3.636, 3.041]], "Ta": [[2.078, 4.225, 6.194], [7.532, 8.793, 8.261], [8.014, 3.349, 8.275], [8.216, 7.931, 4.72], [5.779, 4.563, 1.566], [5.49, 7.755, 3.132], [5.296, 9.604, 5.662], [5.335, 2.26, 4.6], [6.576, 0.302, 2.62], [4.278, 2.185, 7.533]]}}, "run_times": ["a learned potential's quench at 7 K/ps in LAMMPS, 4 melts to a run, 4 runs (400 to 403 atoms): 2,966 to 3,044 s each on 4 vCPUs (AMD EPYC).", "a learned potential's quench of 6 small cells in LAMMPS (79 atoms): 172 s on 4 vCPUs (AMD EPYC).", "r²SCAN relaxation, 6 runs (76 to 82 atoms): 51 to 113 s each on 16 vCPUs (AMD EPYC, Intel Xeon).", "r²SCAN single point, 6 runs (76 to 82 atoms): 10 to 17 s each on 16 vCPUs (Intel Xeon).", "HSE06 single point, 6 runs (76 to 82 atoms): 22 to 38 s each on 16 vCPUs (Intel Xeon)."]}